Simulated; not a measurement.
{"series": "On bare hexagonal La₂O₃(0001), one La atom takes 3 Cl and then one CO after another", "what_changes": "their number", "about": "These values are gathered from the members' own records, and the series may have further members that aren't given here. A pair of members is compared in the methods that have both. The methods disagree on it if two put it in opposite orders, each by more than any stated margin, and it's otherwise too close to tell if one is within that margin. Signs are counted likewise. A percentage is null where the mean size is within the margin. Agreement between methods doesn't show that they're right.", "quantities": [{"quantity": "the energy to take up the last ligand, in eV", "methods_and_checks": ["A model of a step in thermal atomic layer etching. Materials and reagents are varied systematically, so this pair needn't be a known or workable etch. Each value is the energy of its equation's right side less the left, so a large positive one is a very unfavourable step. What isn't in square brackets is a gas. Each gas is the one written molecule, though some would condense or form dimers, as those of Al and Ga do strongly. Plane-wave PAW DFT, with no zero-point terms. Learned potentials proposed the structures, r²SCAN+rVV10 converged them, and any other method is a single point on those. RPBE has no dispersion term, so can put a state that dispersion binds, as it does a large adsorbed molecule, far too high. This sort of step hasn't been checked against measurements on surfaces. With two or more ligands on the atom, one search alone can miss a far lower form. "], "members": [{"member": "1", "note": "[La with 3 Cl, 3 H] + CO → [La with 3 Cl and 1 CO, 3 H]. With 3 Cl, 1 of the surface's own O has changed site. That state's energy includes this, on which the methods can differ much. With 3 Cl and 1 CO, 1 of the surface's own O has changed site. That state's energy includes this, on which the methods can differ much. With 3 Cl and 1 CO, a ligand is mainly bonded to a neighbouring La atom. By a learned potential, the surface with 3 Cl and 1 CO on its La atom and 3 H on its O atoms is metastable by about 0.3 eV.", "r²SCAN+rVV10": -0.07, "HSE06-D3(BJ)": -0.07, "rev-vdW-DF2": -0.04, "RPBE": 0.27, "ωB97M-V": 0.0}, {"member": "2", "note": "[La with 3 Cl and 1 CO, 3 H] + CO → [La with 3 Cl and 2 CO, 3 H]. With 3 Cl and 1 CO, 1 of the surface's own O has changed site. That state's energy includes this, on which the methods can differ much. With 3 Cl and 1 CO, a ligand is mainly bonded to a neighbouring La atom. By a learned potential, the surface with 3 Cl and 2 CO on its La atom and 3 H on its O atoms is metastable by about 0.7 eV. Its own record lists a doubt.", "r²SCAN+rVV10": -0.04, "HSE06-D3(BJ)": 0.18, "rev-vdW-DF2": 0.05, "RPBE": 0.48, "ωB97M-V": 0.07}], "agreement": {"margin": 0.03, "all methods but RPBE": {"on_each_member's_sign": {"agree": 0, "disagree": 1, "too_close_to_tell": 1}, "on_each_pair's_order": {"agree": 0, "disagree": 0, "too_close_to_tell": 1}}, "all methods": {"on_each_member's_sign": {"agree": 0, "disagree": 2}, "on_each_pair's_order": {"agree": 0, "disagree": 0, "too_close_to_tell": 1}}, "HSE06-D3(BJ) against r²SCAN+rVV10": {"on_each_member's_sign": {"agree": 1, "disagree": 1}, "on_each_pair's_order": {"agree": 0, "disagree": 0, "too_close_to_tell": 1}, "mean_difference": 0.11, "mean_absolute_difference_as_percent_of_the_mean_size": 200.0, "mean_absolute_difference_in_changes_between_members_as_percent_of_their_mean_size": 733.3}, "rev-vdW-DF2 against r²SCAN+rVV10": {"on_each_member's_sign": {"agree": 1, "disagree": 1}, "on_each_pair's_order": {"agree": 0, "disagree": 0, "too_close_to_tell": 1}, "mean_difference": 0.06, "mean_absolute_difference_as_percent_of_the_mean_size": 109.1, "mean_absolute_difference_in_changes_between_members_as_percent_of_their_mean_size": 200.0}, "ωB97M-V against r²SCAN+rVV10": {"on_each_member's_sign": {"agree": 0, "disagree": 1, "too_close_to_tell": 1}, "on_each_pair's_order": {"agree": 0, "disagree": 0, "too_close_to_tell": 1}, "mean_difference": 0.09, "mean_absolute_difference_as_percent_of_the_mean_size": 163.6, "mean_absolute_difference_in_changes_between_members_as_percent_of_their_mean_size": 133.3}, "RPBE against r²SCAN+rVV10": {"on_each_member's_sign": {"agree": 0, "disagree": 2}, "on_each_pair's_order": {"agree": 0, "disagree": 0, "too_close_to_tell": 1}, "mean_difference": 0.43, "mean_absolute_difference_as_percent_of_the_mean_size": 781.8, "mean_absolute_difference_in_changes_between_members_as_percent_of_their_mean_size": 600.0}}}, {"quantity": "the energy for the atom to leave with its ligands, in eV", "methods_and_checks": ["A model of a step in thermal atomic layer etching. Materials and reagents are varied systematically, so this pair needn't be a known or workable etch. Each value is the energy of its equation's right side less the left, so a large positive one is a very unfavourable step. What isn't in square brackets is a gas. Each gas is the one written molecule, though some would condense or form dimers, as those of Al and Ga do strongly. Plane-wave PAW DFT, with no zero-point terms. Learned potentials proposed the structures, r²SCAN+rVV10 converged them, and any other method is a single point on those. RPBE has no dispersion term, so can put a state that dispersion binds, as it does a large adsorbed molecule, far too high. This sort of step hasn't been checked against measurements on surfaces. With two or more ligands on the atom, one search alone can miss a far lower form. "], "members": [{"member": "1", "note": "[La with 3 Cl and 1 CO, 3 H] → [vacancy, 3 H] + LaCl₃(CO). With 3 Cl and 1 CO, 1 of the surface's own O has changed site. That state's energy includes this, on which the methods can differ much. With 3 Cl and 1 CO, a ligand is mainly bonded to a neighbouring La atom. By a learned potential, the surface with 3 Cl and 1 CO on its La atom and 3 H on its O atoms is metastable by about 0.3 eV.", "r²SCAN+rVV10": 5.03, "HSE06-D3(BJ)": 5.54, "rev-vdW-DF2": 4.36, "RPBE": 1.99, "ωB97M-V": 5.19}, {"member": "2", "note": "[La with 3 Cl and 2 CO, 3 H] → [vacancy, 3 H] + LaCl₃(CO)₂. By a learned potential, the surface with 3 Cl and 2 CO on its La atom and 3 H on its O atoms is metastable by about 0.7 eV. Its own record lists a doubt.", "r²SCAN+rVV10": 4.64, "HSE06-D3(BJ)": 4.93, "rev-vdW-DF2": 3.9, "RPBE": 1.23, "ωB97M-V": 4.71}], "agreement": {"margin": 0.03, "all methods but RPBE": {"on_each_member's_sign": {"agree": 2, "disagree": 0}, "on_each_pair's_order": {"agree": 1, "disagree": 0}}, "all methods": {"on_each_member's_sign": {"agree": 2, "disagree": 0}, "on_each_pair's_order": {"agree": 1, "disagree": 0}}, "HSE06-D3(BJ) against r²SCAN+rVV10": {"on_each_member's_sign": {"agree": 2, "disagree": 0}, "on_each_pair's_order": {"agree": 1, "disagree": 0}, "mean_difference": 0.4, "mean_absolute_difference_as_percent_of_the_mean_size": 8.3, "mean_absolute_difference_in_changes_between_members_as_percent_of_their_mean_size": 56.4}, "rev-vdW-DF2 against r²SCAN+rVV10": {"on_each_member's_sign": {"agree": 2, "disagree": 0}, "on_each_pair's_order": {"agree": 1, "disagree": 0}, "mean_difference": -0.705, "mean_absolute_difference_as_percent_of_the_mean_size": 14.6, "mean_absolute_difference_in_changes_between_members_as_percent_of_their_mean_size": 17.9}, "ωB97M-V against r²SCAN+rVV10": {"on_each_member's_sign": {"agree": 2, "disagree": 0}, "on_each_pair's_order": {"agree": 1, "disagree": 0}, "mean_difference": 0.115, "mean_absolute_difference_as_percent_of_the_mean_size": 2.4, "mean_absolute_difference_in_changes_between_members_as_percent_of_their_mean_size": 23.1}, "RPBE against r²SCAN+rVV10": {"on_each_member's_sign": {"agree": 2, "disagree": 0}, "on_each_pair's_order": {"agree": 1, "disagree": 0}, "mean_difference": -3.22, "mean_absolute_difference_as_percent_of_the_mean_size": 66.7, "mean_absolute_difference_in_changes_between_members_as_percent_of_their_mean_size": 94.9}}}, {"quantity": "the energy of the whole removal from this site, in eV", "methods_and_checks": ["A model of a step in thermal atomic layer etching. Materials and reagents are varied systematically, so this pair needn't be a known or workable etch. Each value is the energy of its equation's right side less the left, so a large positive one is a very unfavourable step. What isn't in square brackets is a gas. Each gas is the one written molecule, though some would condense or form dimers, as those of Al and Ga do strongly. Plane-wave PAW DFT, with no zero-point terms. Learned potentials proposed the structures, r²SCAN+rVV10 converged them, and any other method is a single point on those. RPBE has no dispersion term, so can put a state that dispersion binds, as it does a large adsorbed molecule, far too high. This sort of step hasn't been checked against measurements on surfaces. With two or more ligands on the atom, one search alone can miss a far lower form. "], "members": [{"member": "1", "note": "[surface] + 3 HCl + CO → [vacancy, 3 H] + LaCl₃(CO).", "r²SCAN+rVV10": -1.53, "HSE06-D3(BJ)": -1.46, "rev-vdW-DF2": -1.36, "RPBE": -1.99, "ωB97M-V": -1.38}, {"member": "2", "note": "[surface] + 3 HCl + 2 CO → [vacancy, 3 H] + LaCl₃(CO)₂. Its own record lists a doubt.", "r²SCAN+rVV10": -1.95, "HSE06-D3(BJ)": -1.89, "rev-vdW-DF2": -1.76, "RPBE": -2.27, "ωB97M-V": -1.79}], "agreement": {"margin": 0.03, "all methods but RPBE": {"on_each_member's_sign": {"agree": 2, "disagree": 0}, "on_each_pair's_order": {"agree": 1, "disagree": 0}}, "all methods": {"on_each_member's_sign": {"agree": 2, "disagree": 0}, "on_each_pair's_order": {"agree": 1, "disagree": 0}}, "HSE06-D3(BJ) against r²SCAN+rVV10": {"on_each_member's_sign": {"agree": 2, "disagree": 0}, "on_each_pair's_order": {"agree": 1, "disagree": 0}, "mean_difference": 0.065, "mean_absolute_difference_as_percent_of_the_mean_size": 3.7, "mean_absolute_difference_in_changes_between_members_as_percent_of_their_mean_size": 2.4}, "rev-vdW-DF2 against r²SCAN+rVV10": {"on_each_member's_sign": {"agree": 2, "disagree": 0}, "on_each_pair's_order": {"agree": 1, "disagree": 0}, "mean_difference": 0.18, "mean_absolute_difference_as_percent_of_the_mean_size": 10.3, "mean_absolute_difference_in_changes_between_members_as_percent_of_their_mean_size": 4.8}, "ωB97M-V against r²SCAN+rVV10": {"on_each_member's_sign": {"agree": 2, "disagree": 0}, "on_each_pair's_order": {"agree": 1, "disagree": 0}, "mean_difference": 0.155, "mean_absolute_difference_as_percent_of_the_mean_size": 8.9, "mean_absolute_difference_in_changes_between_members_as_percent_of_their_mean_size": 2.4}, "RPBE against r²SCAN+rVV10": {"on_each_member's_sign": {"agree": 2, "disagree": 0}, "on_each_pair's_order": {"agree": 1, "disagree": 0}, "mean_difference": -0.39, "mean_absolute_difference_as_percent_of_the_mean_size": 22.4, "mean_absolute_difference_in_changes_between_members_as_percent_of_their_mean_size": 33.3}}}, {"quantity": "the energy of the whole removal from the bulk crystal, in eV", "methods_and_checks": ["A model of a step in thermal atomic layer etching. Materials and reagents are varied systematically, so this pair needn't be a known or workable etch. Each value is the energy of its equation's right side less the left, so a large positive one is a very unfavourable step. What isn't in square brackets is a gas. Each gas is the one written molecule, though some would condense or form dimers, as those of Al and Ga do strongly. Plane-wave PAW DFT, with no zero-point terms. Learned potentials proposed the structures, r²SCAN+rVV10 converged them, and any other method is a single point on those. RPBE has no dispersion term, so can put a state that dispersion binds, as it does a large adsorbed molecule, far too high. This sort of step hasn't been checked against measurements on surfaces. With two or more ligands on the atom, one search alone can miss a far lower form. "], "members": [{"member": "1", "note": "[La's share of the crystal] + 3 HCl + CO → LaCl₃(CO) + 1.5 H₂O.", "r²SCAN+rVV10": 0.0, "HSE06-D3(BJ)": 0.11, "rev-vdW-DF2": 0.03, "RPBE": -0.89, "ωB97M-V": 0.19}, {"member": "2", "note": "[La's share of the crystal] + 3 HCl + 2 CO → LaCl₃(CO)₂ + 1.5 H₂O. Its own record lists a doubt.", "r²SCAN+rVV10": -0.42, "HSE06-D3(BJ)": -0.31, "rev-vdW-DF2": -0.37, "RPBE": -1.17, "ωB97M-V": -0.23}], "agreement": {"margin": 0.03, "all methods but RPBE": {"on_each_member's_sign": {"agree": 1, "disagree": 0, "too_close_to_tell": 1}, "on_each_pair's_order": {"agree": 1, "disagree": 0}}, "all methods": {"on_each_member's_sign": {"agree": 1, "disagree": 1}, "on_each_pair's_order": {"agree": 1, "disagree": 0}}, "HSE06-D3(BJ) against r²SCAN+rVV10": {"on_each_member's_sign": {"agree": 1, "disagree": 0, "too_close_to_tell": 1}, "on_each_pair's_order": {"agree": 1, "disagree": 0}, "mean_difference": 0.11, "mean_absolute_difference_as_percent_of_the_mean_size": 52.4, "mean_absolute_difference_in_changes_between_members_as_percent_of_their_mean_size": 0.0}, "rev-vdW-DF2 against r²SCAN+rVV10": {"on_each_member's_sign": {"agree": 1, "disagree": 0, "too_close_to_tell": 1}, "on_each_pair's_order": {"agree": 1, "disagree": 0}, "mean_difference": 0.04, "mean_absolute_difference_as_percent_of_the_mean_size": 19.0, "mean_absolute_difference_in_changes_between_members_as_percent_of_their_mean_size": 4.8}, "ωB97M-V against r²SCAN+rVV10": {"on_each_member's_sign": {"agree": 1, "disagree": 0, "too_close_to_tell": 1}, "on_each_pair's_order": {"agree": 1, "disagree": 0}, "mean_difference": 0.19, "mean_absolute_difference_as_percent_of_the_mean_size": 90.5, "mean_absolute_difference_in_changes_between_members_as_percent_of_their_mean_size": 0.0}, "RPBE against r²SCAN+rVV10": {"on_each_member's_sign": {"agree": 1, "disagree": 0, "too_close_to_tell": 1}, "on_each_pair's_order": {"agree": 1, "disagree": 0}, "mean_difference": -0.82, "mean_absolute_difference_as_percent_of_the_mean_size": 390.5, "mean_absolute_difference_in_changes_between_members_as_percent_of_their_mean_size": 33.3}}}]}